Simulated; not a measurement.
{"formula": "Mg3Ru5P4", "space_group": "Pm", "property": "orbital make-up of the electronic states", "method": {"name": "r²SCAN, with Löwdin's projections of the states", "program": "our DFT code", "known_error": "In our tests on 61 crystals, our DFT code and VASP agreed within 0.05 eV on a centre and 1 point on a share nine times in ten, but another choice of orbitals often changes a share by 10 to 60% of itself, and typically moves a centre by 0.1 eV, or by 0.3 for an early metal's d and 0.7 for a metal's p."}, "notes": ["Our DFT code projects the states on free atoms' orbitals, made orthogonal by Löwdin's method, and our own script averages over energy, so counts and shares are approximate.", "A shell's centre is the mean energy of the middle 80% of its filled states, over all its element's atoms, and its marks are the means around their 10% and 90% points. Its count includes its share of the bonds, so a formally empty shell has one too.", "Energies are from the Fermi level, and states are counted down to −12 eV, or −17 for P 3p. A shell may have gaps between its marks, so its centre is a mean and needn't be a level. Weight in a distant band can pull a mark far out, and the centre too.", "Densities of states are of both spins, and are converged to about 5%, except beside narrow peaks and in dips. Those at the Fermi level are averaged over about 0.1 eV, so beside a steep edge they take in its tail.", "The rest of the states lies in shells that aren't named, such as most elements' outer s, or in no orbital, as between the atoms. Most metals' empty p shells aren't projected on, so their neighbours' counts and shares take in part of that weight."], "structure": {"cell": {"a": 6.448, "b": 3.799, "c": 6.911, "beta": 90.14}, "sites": [["Mg", "1a", 0, 0, 0], ["Mg", "1a", 0.486, 0, 0.824], ["Mg", "1b", 0.5352, 0.5, 0.4931], ["Ru", "1a", 0.373, 0, 0.2197], ["Ru", "1a", 0.8583, 0, 0.5995], ["Ru", "1b", 0.0599, 0.5, 0.3209], ["Ru", "1b", 0.1691, 0.5, 0.7133], ["Ru", "1b", 0.6689, 0.5, 0.1066], ["P", "1a", 0.2049, 0, 0.5144], ["P", "1a", 0.7413, 0, 0.2861], ["P", "1b", 0.2914, 0.5, 0.0416], ["P", "1b", 0.8051, 0.5, 0.7888]], "relaxed_in": "r²SCAN", "starting_structure": "a guess, made by putting other elements into another crystal's structure, and relaxing or resizing it with learned potentials"}, "values": {"filled_shells": {"Ru 4d": {"electrons_per_atom": 7.5, "centre_eV": -2.8, "lower_mark_eV": -5.9, "upper_mark_eV": -0.7}, "P 3p": {"electrons_per_atom": 3.7, "centre_eV": -5.22, "lower_mark_eV": -6.9, "upper_mark_eV": -2.0}}, "states_at_the_fermi_level_per_eV_per_atom": 0.46, "mean_states_per_eV_per_atom_in_ranges_from_the_fermi_level": {"−1.5 to 0 eV": 0.71, "−0.3 to 0 eV": 0.41, "0 to 0.3 eV": 0.38, "0 to 1.5 eV": 0.32}, "shares_at_the_fermi_level_percent": {"Ru 4d": 67, "P 3p": 16, "the rest": 16}, "states_at_the_fermi_level_per_eV_per_atom_of_its_element": {"Ru 4d": 0.74, "P 3p": 0.23}}, "ground_state": {"method": "r²SCAN", "program": "our DFT code", "energy_above_hull_meV_per_atom": 12, "magnetic_order": "none"}, "notes_on_the_results": {"notes": ["Within 1.5 eV of the Fermi level the density of states, per eV and atom and averaged over about 0.1 eV, is highest (1.07) at −0.95 eV. Within 1.5 eV of the Fermi level it is lowest (0.20) at +1.25 eV."]}, "run_times": {"this_property": ["Our DFT code, r²SCAN single point with density of states (12 atoms, 270 k-points, 1,700-point k-mesh for the density of states): 63 s on 16 vCPUs (AMD EPYC)."]}}